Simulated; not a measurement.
{"material": "I4/mmm Hf₃Te₂(001) on P-43m Cu₃VSe₄(100)", "family": "metals on semiconductors and insulators", "design": {"substrate": "Cu3VSe4", "film": "Hf3Te2", "fit": 1}, "method": "One abrupt interface between two stoichiometric slabs in vacuum, at 0 K, with the film strained to the substrate. Indices are on the axes of each space group's standard setting. Each crystal was relaxed beforehand in r²SCAN+rVV10 in VASP. The learned potential PET-MAD ranked its faces and endings, and with D3 chose the arrangement, and but for magnetic metals and some other magnets set the film's thinning and inner displacements and each slab's far face, which DFT holds as they are. r²SCAN+rVV10 in our DFT code (PAW, 480 eV, dipole correction) relaxed up to 6 Å on each side of the interface, and the same atoms of each slab alone, for up to three pairs of endings. The values are those of the pair with the highest work of separation less the cost of its two cuts, which is the potential's less what the bare slabs gain in DFT. That pair's bare substrate is then looked up in a table, made once beforehand, of the slabs that this library's calculations relaxed for the same cut of that face. The lowest in the same cell and on the same k-mesh is taken, unless one on another mesh, or in a smaller cell that tiles this one, is clearly lower. Any with more paired anions is passed over. The table's slab is run as it stands, in this cell and on this k-mesh, and here it's 0.22 J/m² lower than the search's own. So the work of separation, the substrate's bare levels and the dipole are that slab's. The bare film is the search's own, and may not be its lowest. The film is then joined to that slab again, as it is wherever under 0.5 J/m² of work is left. On that build the new cell ends within 0.05 J/m² of the first, so the first is reported, with none of its values from that build. The field that carries the joined cell's band edges to the interface is still fitted with the search's own slab. Band edges are those of the unstrained bulk crystals in HSE06, plus any spin–orbit shift, lined up by the atoms' potentials in each slab's middle, and followed to the interface along any field there. The spin–orbit shifts of Cu₃VSe₄ are from r²SCAN in VASP.", "check_against_measurements": {"summary": "The barriers were compared with published measurements on 249 pairs, whatever face was measured and with a pair's two barriers related by its measured gap, and were 0.45 eV off for electrons and 0.53 for holes (root mean square), with the largest misses on wide gaps. Their differences between two substrates under one metal beat predicting none, though for electrons only narrowly without the gaps of over 5 eV, but those between two metals on one substrate didn't: they were 0.44 eV off against 0.38, though 70% of those measured at 0.2 eV or more had the right sign. The works were compared with those of 62 pairs, mostly from liquid drops on ceramics or glass and then raised by 28% (the median by which the solid metals' calculated surface energies exceed their liquids' measured surface tensions), and were 0.76 J/m² too high on average, most of all on nitrides, SiC and diamond, and their differences were worse than predicting none (1.04 against 0.54 J/m²). The dipole is unchecked. Where two metals' barriers were calculated to differ by 0.65 eV or more, the measured difference was typically a third of that, so a ranking of metals is the calculation's, and may not hold in real contacts. The 25 electron barriers that were calculated at 0.6 eV or less, with 1.5 eV or more for holes, were 0.5 eV too low on average. About a fifth of the library was added after this comparison: most of its magnets, ordered alloys and semimetals, every crystal of over 24 atoms, and those with Pr, Nd or a noble gas. Eleven electron barriers with those metals, seven of them Cr's, were then 0.77 eV off, or 0.43 without Cr on BN, which was 2.2 eV too low. Three more were stopped unfinished.", "properties": {"electron barrier": {"bar": "missed, with an error in a change of substrate of 0.63 eV, against a bar of 0.40 and 1.31 for predicting no change", "least_change_taken_as_resolved": "0.65 eV"}, "hole barrier": {"bar": "missed, with an error in a change of substrate of 0.80 eV, against a bar of 0.40 and 1.71 for predicting no change", "least_change_taken_as_resolved": "0.8 eV"}}, "failed": {"a barrier's change between two metals on one substrate": "an error of 0.44 eV, against a bar of 0.40 and 0.38 for predicting no change", "work of separation": "an error in a change of 1.04 J/m², against a bar of 0.45 and 0.54 for predicting no change"}}, "known_limit": "Against measurements of liquid metals on crystals with a gap, this method's works of separation did worse than predicting no change. They are those of ideal, clean faces, and can be many times the measured ones, above all on diamond, SiC and nitrides.", "warnings": ["Nothing tests how far the two crystals would react in time, or whether this interface could be grown. Other faces, endings or oxygen contents can give very different values."], "caution": "Some of these results are doubtful; see the notes after them.", "substrate": {"formula": "Cu3VSe4", "space_group": "P-43m", "lattice_lengths_A": [5.546, 5.546, 5.546], "face": "(100)", "cells_in_the_ending": 2, "outer_planes_before_relaxing": "Cu, Se₄ at 1.4 Å, Cu₄V₂ at 2.8 Å", "on_the_relaxed_bare_face": "each element's outermost atom lies at a depth of 0.0 Å for Se, 1.3 Å for Cu and 1.4 Å for V", "hse06_gap_eV": 1.7, "r2scan_rvv10_gap_without_spin_orbit_coupling_eV": 0.99, "spin_orbit_coupling_included": true, "bare_ionisation_energy_eV": 5.93, "bare_electron_affinity_eV": 4.24}, "film": {"formula": "Hf3Te2", "space_group": "I4/mmm", "lattice_lengths_A": [3.68, 3.68, 18.276], "face": "(001)", "cells_in_the_ending": 1, "outer_planes_before_relaxing": "Te, Hf at 1.3 Å", "on_the_relaxed_bare_face": "each element's outermost atom lies at a depth of 0.0 Å for Te and 1.4 Å for Hf", "note": "The lattice lengths are the unstrained crystal's, and the bare levels the strained film's.", "bare_work_function_eV": 4.05}, "fit": "5 cells of Hf₃Te₂(001) on 2 of Cu₃VSe₄(100), with [120] along [011], in 61.5 Å² and 114 atoms; the film is strained by −4.7% and −4.7% in the plane and +3.1% along its normal", "values": {"electron_barrier_eV": 0.97, "hole_barrier_eV": 0.73, "work_of_separation_J_per_m2": 0.35, "shortest_distance_across_A": 2.63, "interface_dipole_eV": -1.16}, "standard_errors": {"electron_barrier_eV": 0.25, "hole_barrier_eV": 0.25, "work_of_separation_J_per_m2": 0.02, "shortest_distance_across_A": 0.41, "interface_dipole_eV": 0.25}, "definitions": {"electron_barrier_eV": "The substrate's conduction edge less the Fermi level.", "hole_barrier_eV": "The Fermi level less the substrate's valence edge.", "work_of_separation_J_per_m2": "The energy to part the interface into two relaxed slabs, with the film still strained.", "shortest_distance_across_A": "The shortest distance between an atom of the substrate and one of the film.", "interface_dipole_eV": "How far joining raises the film's levels against the substrate's, from where a common vacuum level puts them.", "standard_errors": "Rough allowances for tied endings or joined cells, a field in a slab, charge in r²SCAN's bands or a semimetal's gap on the k-mesh. They aren't statistical, and leave out the method's own error."}, "search": ["the learned potential PET-MAD, with D3's dispersion, relaxed 32 placings, and has a work of separation of 0.63 J/m² for this one, against its own bare slabs", "Cu₃VSe₄(100) is made neutral by a partly filled outer plane, and ends, before relaxing and in 2 cells of its face, in Cu, Se₄ at 1.4 Å, Cu₄V₂ at 2.8 Å", "Hf₃Te₂ ends, before relaxing and in one cell of its face, in Te, Hf at 1.3 Å"], "other_endings": [], "bonding": "shortest distance across 2.63 Å (Te–Cu, the film's atom first); contacts within 1.17 times their covalent radii and 0.7 Å of both atoms' shortest: Te–Cu 3.3 per nm² at 2.63 Å", "structure": {"cell_A": [[5.546, 5.546, 0.0], [-5.546, 5.546, 0.0], [0.0, 0.0, 53.76]], "symbols": "Cu Se Se Se Se Cu Cu V Cu Cu V Se Se Se Se Cu Cu Se Se Se Se Cu Cu V Cu Cu V Se Se Se Se Cu Cu Se Se Se Se Cu Cu V Cu Cu V Se Se Se Se Cu Cu Se Se Se Se Cu Cu V Cu Cu V Se Se Se Se Cu Te Hf Hf Hf Te Te Hf Hf Hf Te Te Hf Hf Hf Te Te Hf Hf Hf Te Te Hf Hf Hf Te Te Hf Hf Hf Te Te Hf Hf Hf Te Te Hf Hf Hf Te Te Hf Hf Hf Te Te Hf Hf Hf Te", "substrate_atoms": 64, "positions_from_the_learned_potential_A": [[2.76, 2.77, 7.2], [-1.39, 9.7, 8.35], [1.38, 1.38, 8.35], [-1.47, 4.08, 8.3], [1.46, 7.0, 8.29], [0.02, 8.27, 9.69], [2.73, 5.56, 9.69], [-2.78, 8.31, 9.75], [-0.02, 2.81, 9.69], [-2.74, 5.52, 9.68], [2.77, 8.31, 9.66], [1.41, 4.13, 11.06], [-1.42, 6.96, 11.06], [1.41, 9.67, 11.04], [4.13, 6.96, 11.04], [2.77, 2.77, 12.47], [-2.77, 2.77, 12.47], [4.13, 4.13, 13.88], [-4.13, 6.96, 13.88], [-1.42, 4.13, 13.88], [1.42, 6.96, 13.88], [-0.0, 8.32, 15.24], [2.77, 5.55, 15.24], [2.77, 2.77, 15.24], [-0.0, 2.77, 15.24], [-2.77, 5.55, 15.24], [-2.77, 2.77, 15.24], [1.42, 4.13, 16.6], [-1.42, 6.96, 16.6], [1.42, 9.68, 16.6], [-1.42, 1.42, 16.6], [2.77, 2.77, 18.01], [-2.77, 2.77, 18.01], [4.13, 4.13, 19.43], [-4.13, 6.96, 19.43], [-1.42, 4.13, 19.43], [1.42, 6.96, 19.43], [-0.0, 8.32, 20.79], [2.77, 5.55, 20.79], [2.77, 2.77, 20.79], [-0.0, 2.77, 20.79], [-2.77, 5.55, 20.79], [-2.77, 2.77, 20.79], [1.42, 4.13, 22.15], [-1.42, 6.96, 22.15], [1.42, 9.68, 22.15], [-1.42, 1.42, 22.15], [2.77, 2.78, 23.56], [-2.76, 2.78, 23.56], [-1.39, 9.67, 24.97], [1.37, 1.46, 24.98], [-1.43, 4.15, 24.97], [1.47, 6.93, 24.96], [-0.02, 8.23, 26.28], [2.83, 5.56, 26.35], [-2.76, 8.32, 26.34], [0.02, 2.88, 26.37], [-2.82, 5.56, 26.3], [-2.78, 2.79, 26.31], [1.53, 4.13, 27.72], [-1.46, 6.95, 27.66], [1.33, 9.67, 27.62], [-1.39, 1.49, 27.72], [2.68, 8.33, 29.02], [-3.75, 6.71, 46.56], [0.69, 3.39, 45.17], [-3.75, 6.71, 43.44], [0.69, 3.39, 41.68], [-3.75, 6.72, 40.3], [0.68, 3.39, 37.19], [-3.75, 6.72, 35.8], [0.68, 3.38, 34.06], [-3.76, 6.72, 32.3], [-2.6, 4.54, 30.92], [-0.42, 5.61, 46.56], [-1.53, 7.82, 45.17], [-0.42, 5.61, 43.44], [-1.53, 7.82, 41.68], [-0.42, 5.61, 40.3], [-1.53, 7.82, 37.19], [-0.42, 5.61, 35.8], [-1.53, 7.83, 34.06], [-0.41, 5.62, 32.31], [0.68, 3.38, 30.95], [0.69, 8.93, 46.56], [5.12, 5.6, 45.17], [0.69, 8.93, 43.44], [5.12, 5.61, 41.68], [0.68, 8.93, 40.3], [5.12, 5.61, 37.19], [0.68, 8.93, 35.8], [5.12, 5.6, 34.05], [0.69, 8.93, 32.29], [1.77, 6.68, 30.85], [-1.53, 2.28, 46.56], [-2.64, 4.5, 45.17], [-1.53, 2.28, 43.44], [-2.64, 4.5, 41.68], [-1.53, 2.28, 40.3], [-2.64, 4.5, 37.19], [-1.53, 2.28, 35.8], [-2.63, 4.49, 34.05], [-1.54, 2.26, 32.27], [5.13, 5.59, 30.91], [2.9, 4.5, 46.56], [1.79, 6.71, 45.17], [2.91, 4.5, 43.44], [1.79, 6.72, 41.68], [2.9, 4.5, 40.3], [1.79, 6.72, 37.19], [2.9, 4.5, 35.8], [1.81, 6.72, 34.04], [2.9, 4.5, 32.3], [-1.54, 7.84, 30.95]], "relaxed_positions_A": [[2.76, 2.77, 7.2], [-1.39, 9.7, 8.35], [1.38, 1.38, 8.35], [-1.47, 4.08, 8.3], [1.46, 7.0, 8.29], [0.02, 8.27, 9.69], [2.73, 5.56, 9.69], [-2.78, 8.31, 9.75], [-0.02, 2.81, 9.69], [-2.74, 5.52, 9.68], [2.77, 8.31, 9.66], [1.41, 4.13, 11.06], [-1.42, 6.96, 11.06], [1.41, 9.67, 11.04], [4.13, 6.96, 11.04], [2.77, 2.77, 12.47], [-2.77, 2.77, 12.47], [4.13, 4.13, 13.88], [-4.13, 6.96, 13.88], [-1.42, 4.13, 13.88], [1.42, 6.96, 13.88], [0.0, 8.32, 15.24], [2.77, 5.55, 15.24], [2.77, 2.77, 15.24], [0.0, 2.77, 15.24], [-2.77, 5.55, 15.24], [-2.77, 2.77, 15.24], [1.42, 4.13, 16.6], [-1.42, 6.96, 16.6], [1.42, 9.68, 16.6], [-1.42, 1.42, 16.6], [2.77, 2.77, 18.01], [-2.77, 2.77, 18.01], [4.13, 4.13, 19.43], [-4.13, 6.96, 19.43], [-1.42, 4.13, 19.43], [1.42, 6.96, 19.43], [0.0, 8.32, 20.79], [2.77, 5.55, 20.79], [2.77, 2.77, 20.79], [0.0, 2.77, 20.79], [-2.77, 5.55, 20.79], [-2.77, 2.77, 20.79], [1.42, 4.13, 22.15], [-1.42, 6.96, 22.15], [1.42, 9.68, 22.15], [-1.42, 1.42, 22.15], [2.77, 2.77, 23.55], [-2.76, 2.78, 23.55], [-1.39, 9.67, 24.94], [1.36, 1.46, 24.96], [-1.44, 4.17, 24.95], [1.46, 6.93, 24.94], [-0.03, 8.22, 26.25], [2.83, 5.56, 26.33], [-2.77, 8.33, 26.32], [0.02, 2.89, 26.34], [-2.83, 5.56, 26.3], [-2.79, 2.79, 26.29], [1.52, 4.13, 27.69], [-1.47, 6.95, 27.64], [1.32, 9.66, 27.61], [-1.4, 1.5, 27.69], [2.66, 8.32, 29.01], [-3.74, 6.71, 46.6], [0.7, 3.38, 45.22], [-3.73, 6.71, 43.48], [0.7, 3.38, 41.73], [-3.74, 6.71, 40.34], [0.7, 3.38, 37.23], [-3.74, 6.71, 35.85], [0.69, 3.37, 34.09], [-3.74, 6.71, 32.36], [-2.59, 4.53, 30.93], [-0.41, 5.6, 46.6], [-1.52, 7.82, 45.22], [-0.41, 5.6, 43.48], [-1.52, 7.82, 41.73], [-0.41, 5.6, 40.34], [-1.52, 7.82, 37.23], [-0.41, 5.6, 35.85], [-1.52, 7.83, 34.09], [-0.4, 5.61, 32.37], [0.69, 3.37, 30.97], [0.7, 8.93, 46.6], [5.14, 5.6, 45.22], [0.7, 8.93, 43.48], [5.14, 5.6, 41.73], [0.7, 8.93, 40.34], [5.14, 5.6, 37.23], [0.7, 8.93, 35.85], [5.14, 5.59, 34.09], [0.71, 8.92, 32.34], [1.78, 6.67, 30.87], [-1.52, 2.27, 46.6], [-2.63, 4.49, 45.22], [-1.52, 2.27, 43.48], [-2.63, 4.49, 41.73], [-1.52, 2.27, 40.34], [-2.63, 4.49, 37.23], [-1.52, 2.27, 35.85], [-2.62, 4.48, 34.09], [-1.53, 2.26, 32.33], [5.14, 5.58, 30.93], [2.92, 4.49, 46.6], [1.81, 6.71, 45.22], [2.92, 4.49, 43.48], [1.81, 6.71, 41.73], [2.92, 4.49, 40.34], [1.81, 6.71, 37.23], [2.92, 4.49, 35.85], [1.82, 6.72, 34.08], [2.92, 4.5, 32.35], [-1.52, 7.83, 30.97]], "largest_force_eV_per_A": 0.017}, "notes_on_the_results": {"warnings": ["Cu₃VSe₄'s bare levels, and so the dipole, are those of its partly filled plane, and may be far from a real surface's. So may the line-up, where the crystals hardly bond.", "Alone, the slab of Cu₃VSe₄ has rearranged, moving an atom of Cu by 3.9 Å. Its bare levels are that slab's, and the work is measured against it.", "The two joined cells are within 0.1 J/m² of each other, so either may form. The standard errors allow half of the differences between their values.", "The comparison with measurements had each search's own bare slabs and joined cell, so it doesn't test a work that is found this way."]}, "run_times": ["structure search with the learned potential PET-MAD and D3 (114 atoms): 138 s on 16 vCPUs (AMD EPYC).", "r²SCAN+rVV10 potentials and edges of a bulk crystal in our DFT code (8 atoms): 6 s on 16 vCPUs (Intel Xeon).", "HSE06 band edges of a bulk crystal in our DFT code (8 atoms): 11 s on 16 vCPUs (Intel Xeon).", "r²SCAN+rVV10 relaxation of a slab in our DFT code, 3 runs (50 to 114 atoms): 48 to 515 s each on 16 vCPUs (AMD EPYC).", "r²SCAN+rVV10 single point of a slab in our DFT code, 3 runs (50 to 114 atoms): 64 to 548 s each on 16 vCPUs (AMD EPYC).", "r²SCAN+rVV10 single point of the table's slab in our DFT code (64 atoms): 89 s on 16 vCPUs (AMD EPYC).", "r²SCAN+rVV10 single point of a slab in our DFT code, 2 runs (114 atoms): 344 to 432 s each on 16 vCPUs (Intel Xeon).", "r²SCAN+rVV10 single point of a slab in our DFT code, 2 runs (50 to 64 atoms): 140 to 260 s each on 8 vCPUs (Intel Xeon).", "potentials and band edges of a bulk crystal in our DFT code, in r²SCAN+rVV10 (8 atoms): 11 s on 16 vCPUs (Intel Xeon).", "search of a film's placings with the learned potential PET-MAD and D3 (114 atoms): 56 s on 16 vCPUs (AMD EPYC).", "r²SCAN+rVV10 relaxation of a slab in our DFT code (114 atoms): 187 s on 16 vCPUs (Intel Xeon).", "HSE06 band edges of Cu₃VSe₄, at listed points and over the zone, in our DFT code (8 atoms): 19 s on 16 vCPUs (AMD EPYC)."]}